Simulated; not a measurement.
{"reaction": "Nb((CH3)3CN)(N(CH3)2)3 + SiH2I2 → Nb((CH3)3CN)(N(CH3)2)2I + SiH2IN(CH3)2", "what": "Exchange of ligands in the gas: N(CH3)2 on Nb changes places with I on the Si of SiH2I2.", "abbreviations": {"(CH3)3CN": "tert-butylimido, bound by N"}, "about": "One reaction of two uncharged molecules in the gas. The first is a precursor for atomic layer or chemical vapour deposition, a fragment of one or the product of its earlier exchanges, and the other a co-reactant, etchant, by-product or radical that it may meet. Such reactions run where doses overlap, and are only analogues of those on a surface. The reaction was listed by rule, so the same pair may react faster in another way, and its molecules may never have been made. Each is taken as a monomer, though some, such as BH3 and many of Al's, dimerise. Formulas show which atoms are joined, and no multiple bonds.", "method": {"program": "PySCF 2.15.1, in Gaussian basis sets with density fitting. Elements beyond Kr have scalar-relativistic core potentials, and lighter ones no relativity.", "search": "The learned potential OrbMol-v2 searched each molecule's shapes, conformers and spins. It sought the path from random guesses with the bonds half made, and by drawing the free molecules together, and followed each saddle down on both sides. Isomers of one complex are taken to interconvert freely.", "structures": "The lowest few forms of each molecule and the lowest path's saddles were relaxed in ωB97X-D3(BJ), in def2-TZVP with def2-SVP on C and H. So were that path's intermediates, and the reactants' complex and the deepest one where the potential binds them by over 34 kJ/mol, in one whole spin. That functional also gave the harmonic vibrations (by finite differences), the dipoles, the Mayer bond orders and the Hirshfeld charges, whose free atoms are spherical, spin-restricted Hartree–Fock ones.", "energies": "Single points on those structures in def2-TZVPD, with no counterpoise correction. ωB97M-V is the main method, and each molecule has the spin that is lowest in it. Open shells are unrestricted, and so is a singlet saddle, pair's complex or molecule with a partly filled d shell, where ωB97X-D3(BJ) finds that lower. Those states were tested for stability only in that functional, from which the others start. The d⁰ molecules of Cr, Ru and Os were tested too, unless a doubt says otherwise, but are taken as open shells only where all four functionals prefer that by 8 kJ/mol or more, since exact exchange favours it. Other singlet molecules are restricted and untested. r²SCAN has no exact exchange, and usually puts barriers too low. Spin–orbit coupling is left out, but for the levels of free O, OH and halogen atoms, which are from separate first-order PBE0 runs in our DFT code.", "thermal_terms": "Ideal gases at 1 bar, of rigid rotors with unscaled harmonic vibrations, each in one conformer. The entropy of modes under about 100 cm⁻¹ is damped by Grimme's formula. All the methods share these terms.", "rates": "Transition-state theory from the free reactants over each saddle, with Eckart's tunnelling. That is in series with their meeting, as hard spheres 5 Å across, and with the products' parting, by detailed balance with such a meeting (or for a single product, with its falling apart at kT/h). They're forward rates, in the limit of high pressure, with any complex in a steady state. An error of 10 kJ/mol changes one eightfold at 300 °C. The shared entropies' error can be tenfold too, and isn't in the spread."}, "known_errors": ["Against measurements on small molecules, ωB97M-V missed three of our five marks. Its reaction enthalpies are off by 7 kJ/mol on average (8%) in 27 cases with no transition metal, which passed, and by 20 (24%) in 14 with one, which missed. Its 16 rates of abstraction are off threefold on average, which passed. Its 12 other rates are off twentyfold, and their changes between like cases by 106%, which missed. The worst are its only two of transition metals: Ti(NMe2)4 with NH3 is ten million times too slow, for no known reason, and Fe(CO)4 with H2, which changes spin, 20,000 times too fast. Its 20 activation energies are off by 7 kJ/mol (42%), which missed. In that order CCSD(T), which lacks that Ti case, is off by 6%, 16%, elevenfold, eightfold and 21%. Four more cases have no calculated rate. Nearly all the rates are of silanes and germanes, and none is of Mo, W, Ru, Rh or Ir, nor of an exchange between centres, a silylation, an addition to an oxo or a transfer of O.", "In 47 random cases with a rate, most of them small, a separate search from other random starts gave one over ten times higher in 1 (2%), by 300,000 times, and over ten times lower in 2.", "DFT refines only the potential's lowest saddle for a stage, unless that fails. "], "molecules": {"Nb((CH3)3CN)(N(CH3)2)3": {"spin": "singlet", "reacting_bonds": ["Nb–N 2.00 Å, order 0.85"], "charges_e": ["Nb +0.78"], "dipole_D": 0.88, "symmetry_number": 3}, "SiH2I2": {"spin": "singlet", "reacting_bonds": ["Si–I 2.41 Å, order 1.18"], "charges_e": ["Si +0.24"], "dipole_D": 0.84, "symmetry_number": 2}, "Nb((CH3)3CN)(N(CH3)2)2I": {"spin": "singlet", "reacting_bonds": ["Nb–I 2.69 Å, order 0.94"], "charges_e": ["Nb +0.69"], "dipole_D": 3.69, "symmetry_number": 1}, "SiH2IN(CH3)2": {"spin": "singlet", "reacting_bonds": ["Si–N 1.70 Å, order 1.20"], "charges_e": ["Si +0.32"], "dipole_D": 2.3, "symmetry_number": 1}}, "reaction_enthalpy_at_298_K_kJ_mol": {"ωB97M-V": -95.2, "PW6B95-D3(BJ)": -93.8, "PBE0-D3(BJ)": -94.2, "r²SCAN-D4": -94.0, "range": "1.4 kJ/mol, 1% of their mean size", "signs": "agree"}, "of_which_zero_point_kJ_mol": 4.4, "reaction_entropy_at_298_K_J_mol_K": 12.7, "ωB97M-V_reaction_free_energy_at_1_bar_kJ_mol": {"100 °C": -99.6, "200 °C": -100.2, "300 °C": -100.7, "400 °C": -101.1}, "paths": [{"whole_spin": "singlet", "tries": 432, "path": "The lowest that one search found. A lower one may exist.", "another_search": "Those tries were in two searches, and the other's path is 1.3 powers of ten slower at 300 °C in ωB97M-V.", "stages": [{"no_barrier": "On the potential the free reactants can fall together into an intermediate with both the old and the new bonds with no barrier. ωB97X-D3(BJ) single points at 18 places on that approach, from +5 to -72 kJ/mol over those molecules in their lowest spins, show none over 4 kJ/mol, though one between two of them wouldn't show, and that functional and basis tend to bind more than ωB97M-V does."}, {"saddle_between": "an intermediate with both the old and the new bonds and the products' complex, by descents in DFT", "imaginary_mode_cm-1": "67i", "enthalpy_over_the_free_reactants_at_298_K_kJ_mol": {"ωB97M-V": -41.7, "PW6B95-D3(BJ)": -49.2, "PBE0-D3(BJ)": -46.6, "r²SCAN-D4": -34.8, "range": "14.4 kJ/mol, 33% of their mean size", "signs": "agree"}, "of_which_zero_point_kJ_mol": 10.0, "entropy_at_298_K_J_mol_K": -219.5, "parting": ["Nb–N 2.30 Å, order 0.38", "Si–I 2.66 Å, order 0.67"], "forming": ["Nb–I 2.87 Å, order 0.62", "Si–N 1.89 Å, order 0.74"], "charge_on_the_first_reactants_atoms_e": 0.2, "structure_Å": "Nb 0.00 0.00 0.00; C 1.56 2.74 -2.44; H 1.71 3.33 -3.36; H 2.50 2.20 -2.23; H 1.36 3.43 -1.61; C 0.40 1.75 -2.62; C -0.90 2.51 -2.92; H -1.14 3.20 -2.10; H -1.74 1.81 -3.04; H -0.79 3.09 -3.85; C 0.72 0.74 -3.73; H 1.63 0.17 -3.49; H 0.87 1.26 -4.69; H -0.11 0.03 -3.85; N 0.22 1.01 -1.39; C -1.90 -2.17 0.50; H -2.93 -2.13 0.91; H -1.21 -2.17 1.36; H -1.77 -3.15 0.00; N -1.63 -1.06 -0.39; C -2.43 -1.13 -1.60; H -2.22 -0.26 -2.23; H -2.20 -2.04 -2.18; H -3.51 -1.14 -1.37; C 2.09 -0.68 2.20; H 1.76 -1.73 2.07; H 3.09 -0.69 2.67; H 1.39 -0.17 2.89; N 2.12 0.01 0.90; C 2.54 1.41 1.13; H 2.52 1.96 0.18; H 1.86 1.89 1.84; H 3.57 1.44 1.54; C -1.27 0.69 2.59; H -0.85 1.10 3.53; H -1.15 -0.40 2.63; H -2.35 0.90 2.59; N -0.61 1.25 1.42; C -0.73 2.70 1.37; H -1.79 3.01 1.32; H -0.28 3.18 2.26; H -0.22 3.08 0.48; I 1.39 -2.38 -0.80; Si 3.42 -0.76 -0.22; H 4.49 -0.36 0.75; H 3.34 0.14 -1.38; I 4.96 -2.60 -1.06"}], "lowest_complexes_found": [{"what": "the products' complex", "enthalpy_over_the_free_reactants_at_298_K_kJ_mol": {"ωB97M-V": -165.2, "PW6B95-D3(BJ)": -162.1, "PBE0-D3(BJ)": -158.7, "r²SCAN-D4": -144.4, "range": "20.8 kJ/mol, 13% of their mean size", "signs": "agree"}, "entropy_at_298_K_J_mol_K": -229.0, "parting": ["Nb–N 2.34 Å, order 0.39", "Si–I 5.13 Å, order 0.00"], "forming": ["Nb–I 2.73 Å, order 0.99", "Si–N 1.82 Å, order 0.81"], "other_bonds_between_the_two": ["N–Si 1.96 Å, order 0.57"], "charge_on_the_first_reactants_atoms_e": 0.43}, {"what": "an intermediate with both the old and the new bonds", "enthalpy_over_the_free_reactants_at_298_K_kJ_mol": {"ωB97M-V": -47.2, "PW6B95-D3(BJ)": -55.3, "PBE0-D3(BJ)": -51.2, "r²SCAN-D4": -37.5, "range": "17.8 kJ/mol, 37% of their mean size", "signs": "agree"}, "entropy_at_298_K_J_mol_K": -206.1, "parting": ["Nb–N 2.24 Å, order 0.43", "Si–I 2.52 Å, order 0.86"], "forming": ["Nb–I 2.97 Å, order 0.51", "Si–N 1.94 Å, order 0.65"], "charge_on_the_first_reactants_atoms_e": 0.2}]}], "rates": {"°C": [100, 200, 300, 400], "log10_rate_constant_cm3_per_molecule_and_s": {"ωB97M-V": [-12.1, -13.1, -13.8, -14.3], "PW6B95-D3(BJ)": [-11.0, -12.3, -13.1, -13.7], "PBE0-D3(BJ)": [-11.4, -12.6, -13.4, -13.9], "r²SCAN-D4": [-13.0, -13.9, -14.4, -14.8], "range": [2.0, 1.6, 1.3, 1.1]}, "ωB97M-V_log10_chance_per_collision": [-2.3, -3.5, -4.2, -4.6], "ωB97M-V_limited_at_300_°C_by": "a saddle", "ωB97M-V_tunnelling_factor_at_the_highest_saddle": [1.0, 1.0, 1.0, 1.0]}, "doubts": ["Some of these results are doubtful; see the notes after them."], "notes_on_the_results": {"doubts": ["Its highest saddle lies below the free reactants in electronic energy, where transition-state theory overstates the rate."]}, "run_times": ["search over shapes, conformers and spins, with the learned potential OrbMol-v2, 2 runs (34 to 42 atoms): 176 to 233 s each on 16 vCPUs (AMD EPYC).", "ωB97X-D3(BJ) relaxations and vibrations, and single points in four functionals, in PySCF (42 atoms): 8,097 s on 32 vCPUs (AMD EPYC).", "search over shapes, conformers and spins, with the learned potential OrbMol-v2, 2 runs (5 to 13 atoms): 13 to 38 s each on 4 vCPUs (AMD EPYC).", "ωB97X-D3(BJ) relaxations and vibrations, and single points in four functionals, in PySCF (5 atoms): 118 s on 4 vCPUs (AMD EPYC).", "ωB97X-D3(BJ) relaxations and vibrations, and single points in four functionals, in PySCF (34 atoms): 8,050 s on 16 vCPUs (Intel Xeon).", "ωB97X-D3(BJ) relaxations and vibrations, and single points in four functionals, in PySCF (13 atoms): 322 s on 8 vCPUs (AMD EPYC).", "search for a reaction's path, with the learned potential OrbMol-v2 (47 atoms): 3,475 s on 16 vCPUs (Intel Xeon).", "ωB97X-D3(BJ) saddle search and vibrations, and single points in four functionals, in PySCF, 3 runs (47 atoms): 16,699 to 43,245 s each on 32 vCPUs (AMD EPYC, Intel Xeon).", "ωB97X-D3(BJ) relaxation of a complex, its vibrations, and single points in four functionals, in PySCF, 6 runs (47 atoms): 17,436 to 33,015 s each on 32 vCPUs (AMD EPYC, Intel Xeon).", "search for a reaction's path, with the learned potential OrbMol-v2 (47 atoms): 6,814 s on 32 vCPUs (AMD EPYC).", "ωB97X-D3(BJ) single points along a path, in PySCF (47 atoms): 2,446 s on 32 vCPUs (AMD EPYC)."]}